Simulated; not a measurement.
{"formula": "Ac3Cu2CmO8", "space_group": "P4mm", "property": "altermagnetism and spin splitting", "method": {"name": "r²SCAN+U (U = 3 eV on Cu)", "program": "dft", "known_error": "Its classing of a given order agreed with a second analysis for all 137 antiferromagnets in our tests, so it is as sure as the calculated order and structure."}, "notes": ["These values belong to the calculated collinear order, which may well not be the real one, and another order would have others.", "The values leave out spin–orbit coupling.", "The remaining notes are on the crystal's structure and ground state.", "Nearly all the compounds of Cm from which the hull is built are copies of like elements' compounds, so a missing competing phase is likelier than usual.", "r²SCAN+U can choose the wrong magnetic order, or give one to a crystal that really has none."], "caution": "The crystal's structure or ground state is in some doubt; see the notes after the results.", "structure": {"cell": {"a": 4.049, "c": 12.921}, "sites": [["Cu", "1a", 0, 0, 0], ["Cu", "1b", 0.5, 0.5, 0.4809], ["Ac", "1a", 0, 0, 0.3327], ["Ac", "1a", 0, 0, 0.6322], ["Ac", "1b", 0.5, 0.5, 0.8443], ["Cm", "1b", 0.5, 0.5, 0.1332], ["O", "2c", 0.5, 0, 0.2244], ["O", "2c", 0.5, 0, 0.4799], ["O", "2c", 0.5, 0, 0.738], ["O", "2c", 0.5, 0, 0.996]], "relaxed_in": "r²SCAN+U (U = 3 eV on Cu)", "starting_structure": "a guess, made by putting other elements into another crystal's structure, with its cell estimated from like compounds, by learned potentials and a fit to DFT's volumes"}, "values": {"is_altermagnet": false, "largest_spin_moment_within_a_sphere_μB": 6.33}, "ground_state": {"method": "r²SCAN+U", "program": "dft", "energy_above_hull_meV_per_atom": 36, "magnetic_order": "antiferromagnetic"}, "notes_on_the_results": {"notes": ["In the calculated order, spins are opposed in half of the Cm–Cu1 pairs at 3.34 Å and in all of the Cm–Cm pairs at 4.05 Å. An element's sites are numbered as they come in the structure. The real crystal's pattern can be another.", "It isn't an altermagnet, since a translation takes one spin's atoms to the other's, which makes the two spins' bands the same at every k-point. None of the orders that were searched is one.", "The remaining notes are on the crystal's structure and ground state.", "The crystal comes out as a metal with its U, which suits insulators: a U favours moments, and an order of charges or orbitals that would open a gap can be missed.", "Spin–orbit coupling takes the ground state's density of states at the Fermi level from 0.20 to 0.32 per eV per atom."]}}